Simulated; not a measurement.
{"material": "amorphous Si₅₉Ta₄₁ oxynitride with 20% N", "family": "silicate, aluminate and oxynitride glasses", "design": {"Al": 0, "Mg": 0, "Sr": 0, "La": 0, "Y": 0, "Sc": 0, "Ta": 41, "Ti": 0, "nitrogen": 20}, "nominal_atomic_percent": {"Si": 19.64, "Ta": 13.65, "O": 53.37, "N": 13.34}, "method": "One small cell of this glass, which a learned potential quenched from the melt. r²SCAN in the DFT code relaxed the atoms without spin, in a cell whose volume the potential had set, and HSE06 was run on the result. A gap lies between a cell's highest filled and lowest empty levels at Γ, so tail and defect states count. The formation energy is from the elements' crystals and O₂ and N₂ molecules, with no correction. The quench is many orders of magnitude faster than any real melt's, and the glass has no hydrogen or pores, so a deposited film may be denser or lighter. This composition may crystallise, unmix or lose nitrogen when it is really melted.", "check_against_measurements": "None of these values has been checked against measurements.", "atoms_in_the_cell": {"N": 11, "O": 43, "Si": 16, "Ta": 11}, "shows_crystalline_order": false, "formation_energy_ev_per_atom": -2.476, "r2scan_gap_ev": 3.218, "hse06_gap_ev": 4.093, "relaxation": {"converged": true, "steps": 8, "energy_change_ev": -0.38, "largest_force_left_ev_per_angstrom": 0.036}, "structure_from_the_learned_potential": {"cubic_cell_side_angstrom": 10.651, "positions_angstrom": {"N": [[10.449, 5.508, 7.19], [5.355, 10.005, 3.995], [7.411, 1.398, 8.958], [4.324, 7.99, 6.034], [10.374, 7.79, 8.32], [6.846, 9.243, 7.177], [7.467, 6.521, 8.05], [7.639, 5.722, 1.642], [9.561, 7.829, 5.451], [3.422, 9.334, 10.091], [2.18, 6.238, 6.76]], "O": [[3.222, 9.416, 2.376], [4.897, 5.726, 7.166], [0.384, 3.207, 10.593], [10.054, 1.799, 1.954], [2.38, 0.779, 8.606], [4.378, 1.673, 2.713], [1.565, 9.231, 6.847], [8.286, 8.959, 9.321], [5.815, 1.954, 4.907], [0.804, 1.765, 4.002], [4.026, 6.864, 0.27], [4.273, 10.384, 7.603], [0.75, 1.351, 6.474], [1.351, 3.752, 5.777], [2.836, 5.729, 2.303], [1.267, 8.062, 4.54], [9.755, 7.306, 2.437], [7.612, 3.359, 3.519], [3.809, 5.563, 4.798], [8.364, 3.133, 0.769], [1.652, 7.743, 1.071], [3.556, 0.633, 5.304], [6.064, 4.197, 8.812], [8.729, 4.152, 8.973], [2.524, 0.88, 0.825], [3.046, 3.388, 0.078], [5.464, 8.95, 1.276], [0.754, 10.17, 2.392], [9.585, 10.406, 3.896], [1.746, 3.93, 8.393], [4.712, 1.066, 9.955], [4.787, 7.383, 3.211], [1.739, 5.516, 10.497], [0.277, 9.631, 10.39], [5.885, 3.048, 0.638], [7.915, 1.127, 6.164], [9.873, 10.49, 8.152], [10.124, 4.666, 1.918], [9.62, 6.325, 10.547], [7.027, 4.292, 6.393], [9.486, 2.952, 5.355], [5.783, 8.134, 9.438], [5.172, 4.763, 2.775]], "Si": [[9.277, 6.059, 1.48], [2.559, 6.444, 0.869], [6.353, 5.244, 7.59], [4.718, 8.952, 2.76], [1.698, 3.987, 10.005], [9.968, 3.217, 1.173], [4.755, 0.976, 4.148], [9.984, 9.183, 9.158], [1.326, 4.786, 7.048], [0.388, 2.52, 5.385], [3.746, 0.034, 9.145], [10.593, 0.752, 3.062], [7.064, 8.138, 8.478], [4.701, 8.32, 10.609], [3.774, 6.409, 6.195], [4.129, 5.908, 3.278]], "Ta": [[7.328, 3.093, 9.711], [8.052, 0.137, 7.723], [0.513, 7.48, 6.525], [6.783, 4.171, 2.029], [10.261, 8.497, 3.854], [4.026, 1.997, 0.825], [7.543, 2.83, 5.335], [2.242, 0.26, 6.776], [5.201, 9.515, 6.046], [9.333, 6.019, 8.652], [1.914, 9.627, 0.872]]}}, "structure_relaxed_by_dft": {"cubic_cell_side_angstrom": 10.651, "positions_angstrom": {"N": [[10.441, 5.546, 7.165], [5.362, 9.978, 3.989], [7.395, 1.469, 8.817], [4.304, 8.028, 5.996], [10.353, 7.813, 8.334], [6.783, 9.291, 7.185], [7.489, 6.547, 8.052], [7.605, 5.639, 1.613], [9.478, 7.851, 5.514], [3.409, 9.326, 10.122], [2.209, 6.247, 6.781]], "O": [[3.252, 9.34, 2.318], [4.944, 5.781, 7.136], [0.408, 3.181, 10.621], [10.032, 1.799, 1.984], [2.343, 0.757, 8.643], [4.424, 1.66, 2.699], [1.54, 9.263, 6.838], [8.261, 9.035, 9.281], [5.809, 1.927, 4.938], [0.793, 1.831, 4.018], [4.031, 6.87, 0.312], [4.222, 10.405, 7.596], [0.804, 1.368, 6.463], [1.356, 3.785, 5.799], [2.844, 5.754, 2.328], [1.181, 8.064, 4.578], [9.684, 7.241, 2.497], [7.661, 3.297, 3.538], [3.843, 5.584, 4.796], [8.377, 3.101, 0.734], [1.616, 7.722, 1.055], [3.567, 0.599, 5.295], [6.078, 4.236, 8.793], [8.72, 4.182, 8.981], [2.583, 0.874, 0.814], [3.077, 3.37, 0.037], [5.514, 8.941, 1.265], [0.828, 10.273, 2.365], [9.648, 10.412, 3.923], [1.711, 3.943, 8.414], [4.725, 1.036, 9.944], [4.842, 7.364, 3.19], [1.748, 5.496, 10.52], [0.269, 9.637, 10.382], [5.902, 3.049, 0.575], [7.947, 1.03, 6.046], [9.867, 10.52, 8.128], [10.103, 4.628, 1.933], [9.589, 6.302, 10.58], [7.026, 4.278, 6.372], [9.481, 2.968, 5.47], [5.767, 8.127, 9.432], [5.168, 4.717, 2.785]], "Si": [[9.256, 6.012, 1.509], [2.566, 6.439, 0.886], [6.388, 5.26, 7.57], [4.758, 8.925, 2.738], [1.704, 3.966, 10.03], [9.962, 3.193, 1.175], [4.773, 0.953, 4.126], [9.976, 9.229, 9.147], [1.333, 4.824, 7.071], [0.392, 2.553, 5.413], [3.719, 0.01, 9.161], [10.616, 0.777, 3.086], [7.047, 8.169, 8.467], [4.704, 8.318, 10.624], [3.781, 6.416, 6.189], [4.164, 5.904, 3.265]], "Ta": [[7.327, 3.12, 9.687], [8.048, 0.155, 7.671], [0.475, 7.482, 6.517], [6.777, 4.103, 2.042], [10.164, 8.466, 3.923], [4.039, 1.975, 0.8], [7.55, 2.797, 5.332], [2.253, 0.262, 6.801], [5.17, 9.552, 6.025], [9.355, 6.056, 8.668], [1.89, 9.589, 0.92]]}}, "run_times": ["a learned potential's quench at 7 K/ps in LAMMPS, 4 melts to a run, 4 runs (399 to 400 atoms): 3,882 to 4,026 s each on 4 vCPUs (AMD EPYC).", "a learned potential's quench of 6 small cells in LAMMPS (81 atoms): 193 s on 4 vCPUs (AMD EPYC).", "r²SCAN relaxation, 6 runs (81 atoms): 51 to 97 s each on 16 vCPUs (Intel Xeon).", "r²SCAN single point, 6 runs (81 atoms): 6 to 15 s each on 16 vCPUs (AMD EPYC, Intel Xeon).", "HSE06 single point, 6 runs (81 atoms): 17 to 37 s each on 16 vCPUs (Intel Xeon)."]}